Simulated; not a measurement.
{"formula": "Sr2Au2Pb", "space_group": "Cmmm", "property": "Bader charges", "method": {"name": "r²SCAN, with Bader's analysis of the density", "program": "our DFT code", "known_error": "In our tests on over 100 crystals, our DFT code's and VASP's mean charges of an element differed by 0.01 e in the median, and by about 0.3 e at most, in perchlorates, where our DFT code's match a calculation with all the electrons."}, "notes": ["A Bader charge is not an oxidation state: in a salt it's usually smaller, and in an alloy it also counts how the atoms share the space.", "Our own script averages the atoms' charges, and gives any maximum of the density on a bond between two like atoms of a non-metal or metalloid to those atoms.", "Electrons between the atoms, as in an electride, count as an atom's unless the density has a maximum there.", "The values leave out spin–orbit coupling."], "caution": "The crystal's structure or ground state is in some doubt; see the notes after the results.", "values": {"mean_charges_e": {"Sr": 1.39, "Au": -0.95, "Pb": -0.88}, "mean_basin_volumes_Å3": {"Sr": 19.9, "Au": 30.0, "Pb": 43.2}}, "structure": {"cell": {"a": 4.596, "b": 15.652, "c": 3.979}, "sites": [["Sr", "4i", 0, 0.1297, 0], ["Au", "4j", 0, 0.3019, 0.5], ["Pb", "2c", 0.5, 0, 0.5]], "relaxed_in": "r²SCAN", "starting_structure": "a guess, made by putting other elements into another crystal's structure, and relaxing or resizing it with learned potentials"}, "ground_state": {"method": "r²SCAN", "program": "our DFT code", "energy_above_hull_meV_per_atom": 0, "magnetic_order": "none"}, "notes_on_the_results": {"notes": ["The remaining notes are on the crystal's structure and ground state.", "Learned potentials relaxed some other structures of this formula and put them higher, and DFT didn't calculate them, so one may still be lower."]}, "run_times": {"this_property": ["Our DFT code, r²SCAN single point with Bader charges (5 atoms, 640 k-points): 18 s on 4 vCPUs (Intel Xeon)."]}}